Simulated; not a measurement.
{"title": "Diffusion of Cd through HfN, as an interstitial", "series": ["Cd in conducting nitrides, between the sites", "Guests in HfN, between the sites"], "method": "Plane-wave PAW DFT in our DFT code, in a neutral periodic cell of the ideal crystal, of fixed size, at 0 K, with no zero-point energy or spin–orbit coupling. The learned potential PET-OMat-S 1.0 proposed starting structures, and gives none of the values. r²SCAN relaxed them with quicker settings: a 2×2×2 k-mesh, a smearing of 0.2 eV, coarser grids, larger cores for a host's late metals, and plane waves that fade out around 390 eV. r²SCAN's energies are single points at those structures, on a 6×6×6 mesh (interpolated from a coarser one) with that cutoff at 510 eV and a search for lower electronic and magnetic states, and are extrapolated from a smearing of 0.1 eV to none. PBEsol, RPBE and optB86b-vdW gave single points on the coarse mesh, with spin only where r²SCAN has moments and with those structures stretched to each one's own lattice, and take r²SCAN's correction for the mesh.", "search": "The potential found 11 forms and tried 72 paths between them. r²SCAN then made 15 relaxations, screened the saddles that could matter by single points, and made 4 climbing-image elastic bands, from bent starts. No saddle's vibrations were calculated. The search lets the guest push out a host atom that stays near, but adds no other defect to the ideal crystal. This is diffusion through the perfect lattice, while in a real film grain boundaries are often much faster.", "definitions": "The migration barrier is the highest saddle of the lowest path found on which the guest can travel without end, over the defect's lowest form. The highest saddle over the guest's own element is the solution energy plus the barrier. The guest comes from hexagonal close-packed Cd. A relaxation volume is by how much the defect would swell a free crystal, and directions are on the conventional cell's three axes.", "known_errors": "Interstitials' barriers in compounds haven't been checked against measurements. In tests, a final mesh 1.6 times as dense moved 9 barriers by 0.01 eV on average (0.4% of their size, and 0.03 eV at most), and 21 vacancies' formation energies by 0.03 eV on average (1.4% of their size, and 0.13 eV at most). Cells of twice the size moved 14 barriers by 0.09 eV on average (3.0% of their size, and 0.39 eV at most), and 12 vacancies' formation energies by 0.07 eV on average (2.3% of their size, and 0.29 eV at most). VASP in our DFT code's place moved 7 barriers by 0.01 eV on average (0.3% of their size, and 0.02 eV at most), and 4 vacancies' formation energies by 0.01 eV on average (0.3% of their size, and 0.02 eV at most). The search can miss a lower path or form. Of 53 routes that a test searched again, twice as hard and with other potentials, 4 ended with a saddle or a resting form over 0.1 eV lower, and 2 with one that much higher, by up to 23% of the barrier. ", "host": {"name": "HfN", "structure": "rock salt", "space_group": "Fm-3m (225)", "r²SCAN lattice constants, Å": [4.526, 4.526, 4.526], "r²SCAN bulk modulus, GPa": 282, "supercell": "128 sites, at least 12.8 Å from their images", "formation energy, eV per atom": {"r²SCAN": -1.88, "PBEsol": -1.88, "RPBE": -1.46, "optB86b-vdW": -1.88}, "r²SCAN mean Bader charges, e": {"Hf": 2.02, "N": -2.02}, "r²SCAN chemical potentials, in eV from the pure elements'": {"Hf-rich (where N vacancies cost nothing)": {"Hf": -0.43, "N": -3.33}, "N-rich (where Hf vacancies cost nothing)": {"Hf": -1.31, "N": -2.44}}}, "values": {"migration barrier, eV": {"r²SCAN": 2.73, "PBEsol": 2.64, "RPBE": 2.66, "optB86b-vdW": 2.66}, "solution energy, eV": {"r²SCAN": 12.37, "PBEsol": 12.32, "RPBE": 11.81, "optB86b-vdW": 12.14}, "highest saddle over the guest's own element, eV": {"r²SCAN": 15.1, "PBEsol": 14.95, "RPBE": 14.47, "optB86b-vdW": 14.79}, "directions": "That barrier is for travel in all three dimensions.", "with the guest never resting on a host atom's site": {"lowest such form over the lowest of all, eV": {"r²SCAN": 2.06, "PBEsol": 1.94, "RPBE": 2.08, "optB86b-vdW": 2.01}, "migration barrier from that form, eV": {"r²SCAN": 0.68, "PBEsol": 0.7, "RPBE": 0.58, "optB86b-vdW": 0.64}}, "agreement": "r²SCAN, PBEsol, RPBE and optB86b-vdW put the migration barrier from 2.64 to 2.73 eV, a spread of 3% of r²SCAN's value."}, "rates": {"about": "Each is log₁₀ of a rate in s⁻¹, as ν exp(−E/kT) with that functional's energy. ν is 2.3 THz, the frequency in a sine-shaped well of the limiting hop's r²SCAN height, length and mass. That leaves out the entropy and the number of equivalent hops, which can add two or more decades, and an error of 0.1 eV is 0.75 decades at 400 °C.", "one interstitial's passages over the highest saddle": {"100 °C": {"r²SCAN": -24.5, "PBEsol": -23.3, "RPBE": -23.6, "optB86b-vdW": -23.5}, "400 °C": {"r²SCAN": -8.1, "PBEsol": -7.4, "RPBE": -7.6, "optB86b-vdW": -7.5}, "800 °C": {"r²SCAN": -0.5, "PBEsol": -0.0, "RPBE": -0.1, "optB86b-vdW": -0.1}}}, "the lowest form, in r²SCAN": {"form": "The guest is on a site of N, 0.18 Å from its centre. An atom of N (2.0 Å from the guest) lies off the sites, 2.01 Å from an atom of Hf.", "guest's nearest atoms' distances, Å": {"N": [2.03], "Hf": [2.46, 2.46, 2.46, 2.58, 2.58, 2.58]}, "guest's Bader charge, e": -0.92, "guest's Bader volume, Å³": 17.7, "guest's moment, μB": 0.0, "relaxation volume, Å³": 29.5, "atoms around the guest (x y z from it, Å)": "N 1.17 -1.17 1.17; Hf 0.12 2.45 0.12; Hf 0.11 -0.12 -2.45; Hf -2.45 -0.12 0.11; Hf 2.58 -0.10 0.11; Hf 0.10 -2.58 0.10; Hf 0.11 -0.09 2.58; N -2.20 -0.10 -2.20; N 0.10 2.20 -2.20; N -2.20 2.20 0.10; N -2.18 -2.42 0.11; N 0.11 -2.42 -2.18; N -2.18 -0.10 2.42; N 2.42 2.19 0.11; N 0.11 2.19 2.42; N 2.42 -0.10 -2.18"}, "the highest saddle, in r²SCAN": {"on a hop in which": "the guest moves 2.26 Å", "guest's nearest atoms' distances, Å": {"N": [1.99, 1.99], "Hf": [2.34, 2.34]}, "guest's Bader charge, e": 0.47, "guest's Bader volume, Å³": 12.5, "guest's moment, μB": 0.0, "relaxation volume, Å³": 29.5, "atoms around the guest (x y z from it, Å)": "N -1.41 1.41 0.00; N 1.41 -1.41 0.00; Hf 1.66 1.65 0.00; Hf -1.65 -1.66 0.00; N 1.18 1.18 2.18; N -1.18 -1.18 -2.18; N 1.19 1.18 -2.19; N -1.18 -1.19 2.19; Hf -1.16 1.17 2.32; Hf 1.17 -1.16 2.31; Hf -1.17 1.16 -2.32; Hf 1.16 -1.17 -2.32"}, "path": {"about": "Energies here are r²SCAN's with the quicker settings, over form A, which is the lowest with the final ones. These hops can be repeated without end, and each round advances the guest by 2.26 Å along [0 0 1] on average.", "forms": {"A": {"energy, eV": 0.0, "form": "The guest is on a site of N, 0.18 Å from its centre. An atom of N (2.0 Å from the guest) lies off the sites, 2.01 Å from an atom of Hf."}, "B": {"energy, eV": 2.08, "form": "The guest lies off the sites, 1.94 Å from the nearest."}}, "hops": [{"from": "B", "to": "B", "in which": "the guest moves 2.26 Å", "top, eV": 2.73}]}, "run_times": ["r²SCAN relaxation of the perfect supercell, in our DFT code (128 atoms): 129 s on 16 vCPUs (AMD EPYC).", "r²SCAN single points at the full cutoff, on the fine mesh with a search for lower electronic states, and on the coarse mesh, in our DFT code, 5 runs (128 to 129 atoms): 49 to 58 s each on one H100.", "single points in PBEsol, RPBE, optB86b-vdW, in our DFT code (128 atoms): 206 s on 8 vCPUs (AMD EPYC).", "relaxations of a reference crystal or molecule in each functional, in our DFT code, 8 runs (2 atoms): 8 to 22 s each on 8 vCPUs (AMD EPYC).", "a search for forms and paths with the learned potential PET-OMat-S 1.0, which only proposes structures (129 atoms): 1,970 s on 8 vCPUs (AMD EPYC).", "a stretch of the search for the lowest path, which is many r²SCAN relaxations and elastic bands, in our DFT code (129 atoms): 195 s on one H100.", "single points in PBEsol, RPBE, optB86b-vdW, in our DFT code (129 atoms): 45 s on one H100."]}